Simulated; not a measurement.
{"material": "amorphous Ge₁₈Si₁₃Ga₉Se₆₀", "family": "chalcogenide glasses", "design": {"Ge": 18, "As": 0, "Sb": 0, "Si": 13, "Ga": 9, "chalcogens": {"Se": 100}}, "nominal_atomic_percent": {"Ge": 18, "Si": 13, "Ga": 9, "Se": 60.0}, "method": "One small cell of this glass, which a learned potential quenched from the melt. r²SCAN-D3 in the DFT code relaxed the atoms without spin, in a cell whose volume the potential had set, and HSE06 was run on the result. A gap lies between a cell's highest filled and lowest empty levels at Γ. The gap without tail states leaves about four orbitals per hundred atoms out of each band. The formation energy is from the elements' crystals, with no correction. The quench is many orders of magnitude faster than any real melt's, and the glass has no hydrogen or pores, so a deposited film may be denser or lighter. This composition may crystallise or unmix when it is really melted. In tests r²SCAN-D3 lowered the potential's resting cells by 20 to 75 meV/atom, so the potential's structures are approximate.", "check_against_measurements": "None of these values has been checked against measurements.", "atoms_in_the_cell": {"Ga": 6, "Ge": 15, "Se": 48, "Si": 11}, "shows_crystalline_order": false, "formation_energy_ev_per_atom": -0.333, "r2scan_gap_ev": 1.332, "r2scan_gap_without_tail_states_ev": 2.019, "hse06_gap_ev": 1.829, "hse06_gap_without_tail_states_ev": 2.542, "relaxation": {"converged": true, "steps": 8, "energy_change_ev": -1.283, "largest_force_left_ev_per_angstrom": 0.045}, "structure_from_the_learned_potential": {"cubic_cell_side_angstrom": 13.221, "positions_angstrom": {"Ga": [[10.251, 3.035, 12.333], [1.188, 7.486, 11.939], [0.815, 3.153, 1.791], [1.25, 11.246, 9.402], [6.946, 6.655, 6.191], [3.002, 10.177, 0.409]], "Ge": [[12.248, 12.926, 8.244], [8.873, 8.841, 11.222], [8.393, 5.348, 10.422], [0.368, 9.65, 1.854], [7.099, 4.663, 1.156], [12.435, 8.877, 9.605], [1.895, 4.632, 9.792], [8.439, 12.418, 1.989], [4.83, 2.305, 10.315], [11.023, 5.786, 10.192], [4.028, 1.413, 2.714], [11.113, 1.555, 0.917], [9.754, 12.516, 11.22], [4.647, 3.031, 4.629], [11.162, 1.824, 3.401]], "Se": [[6.842, 8.487, 4.313], [5.766, 6.773, 1.037], [4.077, 10.836, 5.822], [7.571, 11.087, 10.627], [11.272, 9.056, 2.015], [12.315, 6.712, 8.162], [4.466, 4.459, 9.003], [12.821, 12.63, 10.543], [8.442, 1.572, 11.164], [8.371, 11.887, 4.371], [13.027, 3.216, 4.152], [3.168, 12.577, 8.757], [9.141, 5.179, 12.92], [0.125, 6.85, 4.253], [0.887, 11.281, 0.246], [11.978, 3.68, 10.743], [8.909, 5.795, 7.256], [10.415, 8.958, 5.606], [2.24, 0.398, 4.095], [9.721, 9.268, 8.838], [3.475, 7.39, 4.024], [5.507, 1.815, 6.531], [11.857, 12.968, 4.384], [0.214, 1.653, 7.478], [5.128, 13.178, 12.598], [7.582, 1.454, 1.713], [4.293, 11.049, 2.25], [5.667, 3.496, 12.457], [2.466, 5.501, 11.952], [10.078, 5.781, 3.503], [6.382, 4.923, 4.392], [4.59, 9.724, 11.908], [10.473, 12.401, 0.63], [7.046, 7.328, 10.591], [0.203, 1.256, 0.566], [1.927, 7.97, 1.039], [2.771, 4.036, 5.758], [3.128, 3.551, 1.862], [11.962, 7.489, 11.77], [5.093, 7.604, 7.346], [1.834, 8.949, 10.062], [13.211, 10.971, 7.329], [7.393, 10.444, 1.081], [2.239, 2.225, 10.721], [9.334, 2.291, 4.866], [0.915, 10.249, 4.096], [9.905, 13.077, 7.686], [12.746, 5.023, 1.01]], "Si": [[10.309, 7.567, 7.417], [4.754, 8.696, 5.392], [12.243, 5.174, 3.186], [11.259, 7.705, 3.897], [6.782, 1.535, 12.803], [5.555, 6.819, 3.273], [6.235, 11.175, 12.48], [2.859, 11.418, 3.931], [9.845, 0.124, 5.381], [2.243, 1.415, 8.541], [3.744, 2.902, 7.451]]}}, "structure_relaxed_by_dft": {"cubic_cell_side_angstrom": 13.221, "positions_angstrom": {"Ga": [[10.189, 3.217, 12.353], [1.17, 7.485, 11.889], [0.916, 3.258, 1.68], [1.527, 11.201, 9.35], [6.768, 6.607, 6.296], [3.026, 10.124, 0.469]], "Ge": [[12.447, 12.715, 8.053], [8.781, 8.66, 10.999], [8.275, 5.354, 10.454], [0.354, 9.607, 1.789], [7.14, 4.665, 1.17], [12.412, 9.094, 9.462], [1.856, 4.602, 9.79], [8.375, 12.505, 2.0], [4.79, 2.388, 10.388], [10.844, 6.011, 10.308], [4.063, 1.378, 2.604], [11.199, 1.71, 0.83], [9.7, 12.67, 11.323], [4.751, 2.803, 4.685], [11.192, 1.867, 3.315]], "Se": [[6.856, 8.425, 4.493], [6.114, 6.891, 1.13], [3.972, 10.784, 5.87], [7.687, 11.221, 10.772], [11.276, 8.983, 1.951], [11.995, 6.694, 8.189], [4.404, 4.484, 9.026], [12.773, 12.272, 10.359], [8.405, 1.655, 11.276], [8.362, 11.9, 4.315], [12.988, 3.243, 4.107], [3.445, 12.556, 8.991], [9.113, 5.267, 13.012], [0.072, 6.8, 4.319], [0.859, 11.158, 0.116], [11.715, 3.791, 10.601], [8.798, 5.76, 7.151], [10.442, 9.006, 5.544], [2.369, 0.418, 4.202], [9.219, 9.333, 8.579], [3.543, 7.421, 3.94], [5.706, 1.842, 6.716], [11.885, 12.951, 4.101], [0.387, 1.506, 7.485], [5.168, 0.002, 12.632], [7.606, 1.569, 1.828], [4.285, 10.941, 2.312], [5.582, 3.477, 12.601], [2.477, 5.543, 11.912], [10.026, 5.812, 3.518], [6.403, 4.914, 4.438], [4.603, 9.776, 11.915], [10.415, 12.547, 0.652], [6.837, 7.242, 10.703], [0.274, 1.227, 0.682], [1.929, 7.932, 0.993], [2.873, 3.877, 5.74], [3.147, 3.669, 2.085], [11.978, 7.656, 11.765], [5.035, 7.707, 7.475], [1.753, 8.806, 9.852], [0.374, 10.855, 7.194], [7.373, 10.515, 1.174], [2.198, 2.229, 10.774], [9.413, 2.253, 4.854], [0.898, 10.195, 4.012], [10.094, 12.87, 7.512], [12.644, 5.003, 0.969]], "Si": [[10.037, 7.649, 7.371], [4.688, 8.691, 5.465], [12.193, 5.18, 3.151], [11.265, 7.722, 3.881], [6.774, 1.575, 12.915], [5.633, 6.792, 3.322], [6.227, 11.205, 12.521], [2.829, 11.435, 3.936], [9.964, 0.065, 5.254], [2.358, 1.301, 8.647], [3.831, 2.836, 7.505]]}}, "run_times": ["a learned potential's quench at 0.5 K/ps in LAMMPS, 4 melts to a run, 4 runs (400 atoms): 5,814 to 6,224 s each on 4 vCPUs (AMD EPYC).", "a learned potential's quench of 6 small cells in LAMMPS (80 atoms): 208 s on 4 vCPUs (AMD EPYC).", "r²SCAN-D3 relaxation, 6 runs (76 to 84 atoms): 89 to 560 s each on 16 vCPUs (Intel Xeon).", "r²SCAN-D3 single point, 6 runs (76 to 84 atoms): 13 to 26 s each on 16 vCPUs (Intel Xeon).", "HSE06 single point, 6 runs (76 to 84 atoms): 42 to 75 s each on 16 vCPUs (Intel Xeon)."]}